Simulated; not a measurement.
{"material": "amorphous Si₇₀Sc₃₀ oxynitride with 6% N", "family": "silicate, aluminate and oxynitride glasses", "design": {"Al": 0, "Mg": 0, "Sr": 0, "La": 0, "Y": 0, "Sc": 30, "Ta": 0, "Ti": 0, "nitrogen": 6}, "nominal_atomic_percent": {"Si": 25.04, "Sc": 10.73, "O": 60.38, "N": 3.85}, "method": "One small cell of this glass, which a learned potential quenched from the melt. r²SCAN in the DFT code relaxed the atoms without spin, in a cell whose volume the potential had set, and HSE06 was run on the result. A gap lies between a cell's highest filled and lowest empty levels at Γ, so tail and defect states count. The formation energy is from the elements' crystals and O₂ and N₂ molecules, with no correction. The quench is many orders of magnitude faster than any real melt's, and the glass has no hydrogen or pores, so a deposited film may be denser or lighter. This composition may crystallise, unmix or lose nitrogen when it is really melted.", "check_against_measurements": "None of these values has been checked against measurements.", "atoms_in_the_cell": {"N": 3, "O": 49, "Sc": 9, "Si": 20}, "shows_crystalline_order": false, "formation_energy_ev_per_atom": -3.019, "r2scan_gap_ev": 3.495, "hse06_gap_ev": 4.736, "relaxation": {"converged": true, "steps": 9, "energy_change_ev": -0.117, "largest_force_left_ev_per_angstrom": 0.061}, "structure_from_the_learned_potential": {"cubic_cell_side_angstrom": 10.367, "positions_angstrom": {"N": [[4.856, 4.711, 2.502], [9.255, 1.013, 9.569], [2.356, 9.757, 1.519]], "O": [[0.864, 9.36, 9.66], [3.34, 2.805, 5.108], [7.719, 2.159, 1.015], [3.047, 8.649, 6.844], [9.502, 2.302, 7.167], [7.181, 7.894, 5.643], [5.043, 2.75, 0.656], [3.257, 6.146, 8.174], [4.547, 5.109, 10.212], [6.943, 9.629, 8.721], [5.757, 4.787, 8.059], [6.437, 4.388, 5.328], [1.22, 7.482, 2.547], [7.577, 4.51, 3.002], [2.28, 5.699, 4.704], [9.472, 0.312, 1.918], [0.781, 1.882, 5.166], [2.546, 3.891, 0.934], [7.424, 0.128, 6.35], [10.087, 5.834, 3.689], [2.516, 0.895, 6.845], [8.989, 9.62, 4.479], [6.321, 2.316, 3.817], [8.017, 7.766, 9.856], [8.479, 3.734, 9.176], [4.965, 0.273, 7.338], [7.01, 1.874, 8.264], [0.354, 6.9, 5.984], [8.703, 2.907, 4.759], [9.223, 8.724, 7.061], [2.671, 0.25, 4.316], [2.014, 1.495, 10.21], [2.753, 7.395, 0.384], [0.12, 7.07, 8.637], [0.069, 2.623, 1.151], [2.351, 1.894, 2.418], [4.717, 6.322, 5.514], [3.654, 7.987, 3.044], [6.476, 6.905, 2.578], [5.648, 7.214, 8.644], [4.604, 0.276, 2.525], [9.895, 6.015, 1.01], [7.127, 9.949, 2.618], [8.43, 6.131, 7.449], [9.107, 8.094, 2.395], [3.204, 9.825, 9.093], [7.037, 5.176, 0.579], [5.609, 8.738, 0.445], [0.243, 4.33, 5.827]], "Sc": [[6.461, 3.609, 9.729], [6.548, 6.095, 6.421], [3.247, 7.468, 5.099], [8.776, 5.786, 9.841], [6.152, 1.493, 2.106], [2.15, 7.634, 8.887], [5.578, 8.614, 2.38], [4.313, 4.469, 4.579], [9.299, 9.326, 9.181]], "Si": [[3.436, 10.102, 7.473], [8.151, 9.148, 5.792], [9.215, 1.542, 0.835], [10.118, 6.813, 2.371], [9.985, 2.837, 5.718], [2.52, 8.06, 1.818], [2.368, 1.541, 5.338], [7.292, 3.513, 4.249], [9.691, 7.096, 7.22], [6.466, 5.368, 2.155], [0.679, 5.627, 4.978], [3.005, 0.435, 2.72], [4.166, 4.107, 1.087], [2.094, 10.242, 10.264], [6.521, 0.416, 7.639], [8.695, 9.583, 2.862], [1.684, 2.52, 1.079], [6.487, 8.284, 9.583], [4.697, 5.818, 8.764], [8.688, 2.234, 8.542]]}}, "structure_relaxed_by_dft": {"cubic_cell_side_angstrom": 10.367, "positions_angstrom": {"N": [[4.833, 4.733, 2.471], [9.252, 1.032, 9.592], [2.394, 9.741, 1.507]], "O": [[0.841, 9.315, 9.716], [3.277, 2.819, 5.065], [7.764, 2.136, 1.126], [3.082, 8.667, 6.773], [9.489, 2.326, 7.182], [7.215, 7.912, 5.589], [5.068, 2.745, 0.661], [3.264, 6.195, 8.165], [4.563, 5.022, 10.14], [6.958, 9.632, 8.728], [5.765, 4.876, 8.002], [6.411, 4.406, 5.278], [1.23, 7.463, 2.548], [7.564, 4.53, 2.974], [2.282, 5.694, 4.696], [9.537, 0.251, 1.902], [0.741, 1.859, 5.163], [2.533, 3.879, 0.897], [7.426, 0.131, 6.355], [10.098, 5.799, 3.689], [2.523, 0.916, 6.833], [9.039, 9.654, 4.502], [6.308, 2.325, 3.806], [8.025, 7.793, 9.893], [8.436, 3.739, 9.192], [4.958, 0.27, 7.357], [7.002, 1.871, 8.261], [0.364, 6.888, 5.98], [8.69, 2.941, 4.761], [9.227, 8.716, 7.071], [2.628, 0.25, 4.307], [1.98, 1.468, 10.204], [2.761, 7.353, 0.389], [0.106, 7.039, 8.634], [0.09, 2.612, 1.196], [2.423, 1.887, 2.389], [4.721, 6.338, 5.462], [3.665, 7.969, 3.043], [6.474, 6.916, 2.538], [5.619, 7.26, 8.74], [4.624, 0.25, 2.606], [9.878, 6.012, 1.023], [7.168, 9.945, 2.666], [8.42, 6.127, 7.401], [9.107, 8.067, 2.465], [3.146, 9.78, 9.059], [7.012, 5.182, 0.55], [5.634, 8.82, 0.492], [0.267, 4.318, 5.841]], "Sc": [[6.384, 3.656, 9.68], [6.571, 6.104, 6.349], [3.237, 7.458, 5.085], [8.757, 5.799, 9.862], [6.165, 1.462, 2.117], [2.122, 7.6, 8.925], [5.609, 8.631, 2.425], [4.274, 4.477, 4.544], [9.304, 9.348, 9.186]], "Si": [[3.42, 10.095, 7.45], [8.176, 9.164, 5.788], [9.237, 1.531, 0.882], [10.125, 6.801, 2.393], [9.969, 2.845, 5.724], [2.539, 8.048, 1.823], [2.334, 1.542, 5.32], [7.284, 3.525, 4.214], [9.692, 7.082, 7.212], [6.445, 5.376, 2.134], [0.686, 5.612, 4.982], [3.029, 0.418, 2.726], [4.152, 4.085, 1.071], [2.076, 10.226, 10.265], [6.517, 0.411, 7.652], [8.731, 9.579, 2.886], [1.698, 2.5, 1.077], [6.489, 8.316, 9.636], [4.7, 5.862, 8.755], [8.672, 2.251, 8.562]]}}, "run_times": ["a learned potential's quench at 7 K/ps in LAMMPS, 4 melts to a run, 4 runs (397 to 400 atoms): 2,859 to 3,387 s each on 4 vCPUs (AMD EPYC).", "a learned potential's quench of 6 small cells in LAMMPS (81 atoms): 245 s on 4 vCPUs (AMD EPYC).", "r²SCAN relaxation, 6 runs (81 atoms): 31 to 70 s each on 16 vCPUs (Intel Xeon).", "r²SCAN single point, 6 runs (81 atoms): 9 to 18 s each on 16 vCPUs (Intel Xeon).", "HSE06 single point, 6 runs (81 atoms): 18 to 40 s each on 16 vCPUs (Intel Xeon)."]}